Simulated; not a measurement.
{"series": "Ordered monolayers: R = 11-aminoundecyl; bare monoclinic ZrO₂(-111); 4.51 molecules per nm²", "what_changes": "the head", "about": "These values are gathered from the members' own records, and the series may have further members that aren't given here. A pair of members is compared in the methods that have both. The methods disagree on it if two put it in opposite orders, each by more than any stated margin, and it's otherwise too close to tell if one is within that margin. Signs are counted likewise. A percentage is null where the mean size is within the margin. Agreement between methods doesn't show that they're right.", "quantities": [{"quantity": "the energy of the equation, per molecule, in eV", "methods_and_checks": ["Plane-wave PAW DFT in VASP 6.6.1, at 0 K with no vibrations. rev-vdW-DF2 relaxed the structures, and r²SCAN+rVV10, optB88-vdW and BEEF-vdW are single points on those. These calculations missed our marks against measured monolayers, as their changes of work function are off by 69 to 87%, mostly too negative, and their energies are unchecked. A second, harder search of 55 random layers found a packing over 0.1 eV lower for 3 of them, by up to 0.3 eV (16%). It moved their changes of work function, which depend strongly on the packing, by about 0.14 eV (12%) on average, and by up to 1.6 eV."], "members": [{"member": "R–COOH → RCOO* + H*", "rev-vdW-DF2": -2.87, "r²SCAN+rVV10": -3.1, "optB88-vdW": -3.4, "BEEF-vdW": -2.17}, {"member": "R–PO(OH)₂ → RPO₃H* + H*", "note": "A proton has passed between the cell's heads, which hold 0 and 2 acidic H, so the equation gives only their average form.", "rev-vdW-DF2": -3.44, "r²SCAN+rVV10": -3.72, "optB88-vdW": -3.96, "BEEF-vdW": -2.55}, {"member": "R–SH → RS* + H*", "note": "Protons moved as it relaxed. In each cell the molecules have given 1 to the face, where by the equation they give 2. The values are of the relaxed structure.", "rev-vdW-DF2": -2.06, "r²SCAN+rVV10": -2.22, "optB88-vdW": -2.52, "BEEF-vdW": -1.3}], "agreement": {"margin": 0.1, "all methods": {"on_each_member's_sign": {"agree": 3, "disagree": 0}, "on_each_pair's_order": {"agree": 3, "disagree": 0}}, "r²SCAN+rVV10 against rev-vdW-DF2": {"on_each_member's_sign": {"agree": 3, "disagree": 0}, "on_each_pair's_order": {"agree": 3, "disagree": 0}, "mean_difference": -0.223, "mean_absolute_difference_as_percent_of_the_mean_size": 8.0, "mean_absolute_difference_in_changes_between_members_as_percent_of_their_mean_size": 8.7}, "optB88-vdW against rev-vdW-DF2": {"on_each_member's_sign": {"agree": 3, "disagree": 0}, "on_each_pair's_order": {"agree": 3, "disagree": 0}, "mean_difference": -0.503, "mean_absolute_difference_as_percent_of_the_mean_size": 18.0, "mean_absolute_difference_in_changes_between_members_as_percent_of_their_mean_size": 5.1}, "BEEF-vdW against rev-vdW-DF2": {"on_each_member's_sign": {"agree": 3, "disagree": 0}, "on_each_pair's_order": {"agree": 3, "disagree": 0}, "mean_difference": 0.783, "mean_absolute_difference_as_percent_of_the_mean_size": 28.1, "mean_absolute_difference_in_changes_between_members_as_percent_of_their_mean_size": 13.8}}}, {"quantity": "the change of work function, in eV", "methods_and_checks": ["Plane-wave PAW DFT in VASP 6.6.1, at 0 K with no vibrations. rev-vdW-DF2 relaxed the structures, and r²SCAN+rVV10, optB88-vdW and BEEF-vdW are single points on those. These calculations missed our marks against measured monolayers, as their changes of work function are off by 69 to 87%, mostly too negative, and their energies are unchecked. A second, harder search of 55 random layers found a packing over 0.1 eV lower for 3 of them, by up to 0.3 eV (16%). It moved their changes of work function, which depend strongly on the packing, by about 0.14 eV (12%) on average, and by up to 1.6 eV."], "members": [{"member": "R–COOH → RCOO* + H*", "rev-vdW-DF2": -1.94, "r²SCAN+rVV10": -1.93, "optB88-vdW": -1.93, "BEEF-vdW": -1.8}, {"member": "R–PO(OH)₂ → RPO₃H* + H*", "note": "A proton has passed between the cell's heads, which hold 0 and 2 acidic H, so the equation gives only their average form.", "rev-vdW-DF2": -1.21, "r²SCAN+rVV10": -1.16, "optB88-vdW": -1.2, "BEEF-vdW": -1.09}, {"member": "R–SH → RS* + H*", "note": "Protons moved as it relaxed. In each cell the molecules have given 1 to the face, where by the equation they give 2. The values are of the relaxed structure.", "rev-vdW-DF2": -0.31, "r²SCAN+rVV10": -0.27, "optB88-vdW": -0.29, "BEEF-vdW": -0.25}], "agreement": {"margin": 0.3, "all methods": {"on_each_member's_sign": {"agree": 2, "disagree": 0, "too_close_to_tell": 1}, "on_each_pair's_order": {"agree": 3, "disagree": 0}}, "r²SCAN+rVV10 against rev-vdW-DF2": {"on_each_member's_sign": {"agree": 2, "disagree": 0, "too_close_to_tell": 1}, "on_each_pair's_order": {"agree": 3, "disagree": 0}, "mean_difference": 0.0333, "mean_absolute_difference_as_percent_of_the_mean_size": 2.9, "mean_absolute_difference_in_changes_between_members_as_percent_of_their_mean_size": 2.5}, "optB88-vdW against rev-vdW-DF2": {"on_each_member's_sign": {"agree": 2, "disagree": 0, "too_close_to_tell": 1}, "on_each_pair's_order": {"agree": 3, "disagree": 0}, "mean_difference": 0.0133, "mean_absolute_difference_as_percent_of_the_mean_size": 1.2, "mean_absolute_difference_in_changes_between_members_as_percent_of_their_mean_size": 0.6}, "BEEF-vdW against rev-vdW-DF2": {"on_each_member's_sign": {"agree": 2, "disagree": 0, "too_close_to_tell": 1}, "on_each_pair's_order": {"agree": 3, "disagree": 0}, "mean_difference": 0.107, "mean_absolute_difference_as_percent_of_the_mean_size": 9.2, "mean_absolute_difference_in_changes_between_members_as_percent_of_their_mean_size": 4.9}}}]}